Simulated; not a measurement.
{"formula": "CeReH9", "space_group": "P6_3/mmc", "property": "orbital make-up of the electronic states", "method": {"name": "r²SCAN, with Löwdin's projections of the states", "program": "our DFT code", "known_error": "In our tests on 61 crystals, our DFT code and VASP agreed within 0.05 eV on a centre and 1 point on a share nine times in ten, but another choice of orbitals often changes a share by 10 to 60% of itself, and typically moves a centre by 0.1 eV, or by 0.3 for an early metal's d and 0.7 for a metal's p."}, "notes": ["Our DFT code projects the states on free atoms' orbitals, made orthogonal by Löwdin's method, and our own script averages over energy, so counts and shares are approximate.", "A shell's centre is the mean energy of the middle 80% of its filled states, over all its element's atoms, and its marks are the means around their 10% and 90% points. Its count includes its share of the bonds, so a formally empty shell has one too.", "Energies are from the Fermi level, and states are counted down to −12 eV, or −17 for Ce 5d. A shell may have gaps between its marks, so its centre is a mean and needn't be a level. Weight in a distant band can pull a mark far out, and the centre too.", "Densities of states are of both spins, and are converged to about 5%, except beside narrow peaks and in dips. Those at the Fermi level are averaged over about 0.1 eV, so beside a steep edge they take in its tail.", "The rest of the states lies in shells that aren't named, such as most elements' outer s, or in no orbital, as between the atoms. Most metals' empty p shells aren't projected on, so their neighbours' counts and shares take in part of that weight.", "The d shell of Ce is wide enough to take in part of the neighbours' states, so its weight in the filled states and at the Fermi level can be too high.", "These states are calculated without spin–orbit coupling, which would split Ce 4f and Re 5d.", "The remaining notes are on the crystal's structure and ground state.", "r²SCAN leaves the 4f electron of trivalent Ce at the Fermi level, which can make an insulator a metal. A partly filled 4f shell has several states in r²SCAN, and a calculation can end in one that is up to 0.1 eV per atom above the lowest.", "r²SCAN can give a metal moments that are too large, or that the real one lacks, and can choose the wrong order."], "values": {"filled_shells": {"Ce 5d": {"electrons_per_atom": 1.5, "centre_eV": -5.82, "lower_mark_eV": -8.4, "upper_mark_eV": -1.1}, "Ce 4f": {"electrons_per_atom": 1.5, "centre_eV": -0.38, "lower_mark_eV": -2.0, "upper_mark_eV": -0.1}, "Re 5d": {"electrons_per_atom": 6.0, "centre_eV": -5.86, "lower_mark_eV": -7.1, "upper_mark_eV": -3.8}, "H 1s": {"electrons_per_atom": 1.1, "centre_eV": -6.19, "lower_mark_eV": -9.1, "upper_mark_eV": -4.5}}, "states_at_the_fermi_level_per_eV_per_atom": 0.2, "mean_states_per_eV_per_atom_in_ranges_from_the_fermi_level": {"−1.5 to 0 eV": 0.12, "−0.3 to 0 eV": 0.21, "0 to 0.3 eV": 0.26, "0 to 1.5 eV": 0.55}, "shares_at_the_fermi_level_percent": {"Ce 4f": 49, "Re 5d": 26, "Ce 5d": 17, "H 1s": 6, "the rest": 2}, "states_at_the_fermi_level_per_eV_per_atom_of_its_element": {"Ce 5d": 0.39, "Ce 4f": 1.1, "Re 5d": 0.57, "H 1s": 0.015}}, "structure": {"cell": {"a": 4.938, "c": 8.862}, "sites": [["Ce", "2a", 0, 0, 0], ["Re", "2c", "1/3", "2/3", 0.25], ["H", "6h", 0.1353, 0.2706, 0.25], ["H", "12k", 0.4751, 0.9502, 0.1141]], "relaxed_in": "r²SCAN", "starting_structure": "a guess, made by putting other elements into another crystal's structure, and relaxing or resizing it with learned potentials"}, "ground_state": {"method": "r²SCAN", "program": "our DFT code", "energy_above_hull_meV_per_atom": 0, "magnetic_order": "ferromagnetic"}, "notes_on_the_results": {"notes": ["Within 1.5 eV of the Fermi level the density of states, per eV and atom and averaged over about 0.1 eV, is highest (0.82) at +1.05 eV. Unaveraged, it is under 0.002, as in a gap or a very light band, from about −3.88 to −0.88 eV."]}, "run_times": {"this_property": ["Our DFT code, r²SCAN single point with density of states (22 atoms, 256 k-points, 1,800-point k-mesh for the density of states, spin-polarised): 45 s on 16 vCPUs (Intel Xeon)."]}}